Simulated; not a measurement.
{"formula": "Ta5S8", "space_group": "P312", "property": "orbital make-up of the electronic states", "method": {"name": "r²SCAN+rVV10, with Löwdin's projections of the states", "program": "our DFT code", "known_error": "In our tests on 61 crystals, our DFT code and VASP agreed within 0.05 eV on a centre and 1 point on a share nine times in ten, but another choice of orbitals often changes a share by 10 to 60% of itself, and typically moves a centre by 0.1 eV, or by 0.3 for an early metal's d and 0.7 for a metal's p."}, "notes": ["Our DFT code projects the states on free atoms' orbitals, made orthogonal by Löwdin's method, and our own script averages over energy, so counts and shares are approximate.", "A shell's centre is the mean energy of the middle 80% of its filled states, over all its element's atoms, and its marks are the means around their 10% and 90% points. Its count includes its share of the bonds, so a formally empty shell has one too.", "Energies are from the Fermi level, and states are counted down to −17 eV. A shell may have gaps between its marks, so its centre is a mean and needn't be a level. Weight in a distant band can pull a mark far out, and the centre too.", "Densities of states are of both spins, and are converged to about 5%, except beside narrow peaks and in dips. Those at the Fermi level are averaged over about 0.1 eV, so beside a steep edge they take in its tail.", "The rest of the states lies in shells that aren't named, such as most elements' outer s, or in no orbital, as between the atoms. Most metals' empty p shells aren't projected on, so their neighbours' counts and shares take in part of that weight.", "These states are calculated without spin–orbit coupling, which would split Ta 5d.", "The remaining notes are on the crystal's structure and ground state.", "The magnetic orders were compared without spin–orbit coupling, which is strong on Ta, and can change which is lowest.", "r²SCAN+rVV10 can give a metal moments that are too large, or that the real one lacks, and can choose the wrong order."], "caution": "The crystal's structure or ground state is in some doubt; see the notes after the results.", "structure": {"cell": {"a": 5.735, "c": 24.862}, "sites": [["Ta", "1a", 0, 0, 0], ["Ta", "2g", 0, 0, 0.1275], ["Ta", "2g", 0, 0, 0.3789], ["Ta", "2h", "1/3", "2/3", 0.1255], ["Ta", "2h", "1/3", "2/3", 0.2538], ["Ta", "2h", "1/3", "2/3", 0.3802], ["Ta", "2i", "2/3", "1/3", 0.1264], ["Ta", "2i", "2/3", "1/3", 0.3789], ["S", "6l", 0.3334, 0.0019, 0.5586], ["S", "6l", 0.3333, -0.0006, 0.6851], ["S", "6l", 0.335, 0.0024, 0.1901], ["S", "6l", 0.3349, 0.001, 0.063]], "relaxed_in": "r²SCAN+rVV10", "starting_structure": "a guess, made by putting other elements into another crystal's structure, and relaxing or resizing it with learned potentials"}, "values": {"filled_shells": {"Ta 5d": {"electrons_per_atom": 4.0, "centre_eV": null, "lower_mark_eV": null, "upper_mark_eV": -0.5}, "S 3p": {"electrons_per_atom": 4.4, "centre_eV": -4.51, "lower_mark_eV": -6.9, "upper_mark_eV": -2.3}}, "states_at_the_fermi_level_per_eV_per_atom": 0.25, "mean_states_per_eV_per_atom_in_ranges_from_the_fermi_level": {"−1.5 to 0 eV": 0.38, "−0.3 to 0 eV": 0.34, "0 to 0.3 eV": 0.17, "0 to 1.5 eV": 0.28}, "shares_at_the_fermi_level_percent": {"Ta 5d": 75, "S 3p": 19, "the rest": 5}, "states_at_the_fermi_level_per_eV_per_atom_of_its_element": {"Ta 5d": 0.49, "S 3p": 0.078}}, "ground_state": {"method": "r²SCAN+rVV10", "program": "our DFT code", "energy_above_hull_meV_per_atom": 20, "magnetic_order": "antiferromagnetic", "kind_of_order_is_decided_in_this_method": false}, "notes_on_the_results": {"notes": ["Part of Ta 5d lies far down, among the s bands, which pull its lower mark down to −10.1 eV, and can pull its centre too, which comes out at −3.59 eV, so neither is given as a value.", "Within 1.5 eV of the Fermi level the density of states, per eV and atom and averaged over about 0.1 eV, is highest (0.62) at −0.45 eV. It stays above half of that from −0.72 to −0.12 eV. Within 1.5 eV of the Fermi level it is lowest (0.11) at +0.30 eV.", "The remaining notes are on the crystal's structure and ground state.", "The crystal lies 20 meV per atom above another structure of this formula, one built by analogy with a form of Nb₄VS₈, in space group P6_3/mmc.", "The magnetic order is undecided, since the lowest states are too close to rank with confidence."]}, "run_times": {"this_property": ["Our DFT code, r²SCAN+rVV10 single point with density of states (78 atoms, 147 k-points, 507-point k-mesh for the density of states, spin-polarised): 23 min on 16 vCPUs (AMD EPYC)."]}}